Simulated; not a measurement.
{"formula": "Nb3AtBr7", "space_group": "P3m1", "property": "effective masses", "method": {"name": "r²SCAN+rVV10 without spin–orbit coupling or phonons, as the bare bands' conductivity masses, averaged over each edge's carriers at 300 K", "program": "The DFT code and BoltzTraP2 26.3.1"}, "notes": ["A carrier's mass is the harmonic mean over directions.", "The distance to the next band is the least at one k-point, among the states within 0.1 eV of the edge.", "Spin–orbit coupling on its heavy atoms can change the masses markedly.", "The moments are held in their order, which a real crystal may have lost at 300 K. Another order, even of nearly the same energy, can halve or double a heavy mass.", "The remaining notes are on the crystal's structure and ground state.", "Nearly all the compounds of At from which the hull is built are copies of like elements' compounds, so a missing competing phase is likelier than usual.", "Spin–orbit coupling, left out unless a result names it, is strong in At. In our r²SCAN tests it raised four astatides' formation energies by 0.2 eV per At atom, lowered KAtF₄'s by as much, and narrowed the astatides' gaps by up to 0.9 eV.", "r²SCAN+rVV10 can choose the wrong magnetic order, or give one to a crystal that really has none."], "caution": "Some of these results are doubtful; see the notes after them.", "structure": {"cell": {"a": 7.153, "c": 7.057}, "sites": [["Nb", "3d", 0.1348, 0.8652, 0], ["At", "1a", 0, 0, 0.323], ["Br", "1b", "1/3", "2/3", 0.7963], ["Br", "3d", 0.502, 0.498, 0.1997], ["Br", "3d", 0.8325, 0.1675, 0.7532]], "relaxed_in": "r²SCAN+rVV10", "starting_structure": "a guess, made by putting other elements into another crystal's structure, with its cell estimated from like compounds, by learned potentials and a fit to DFT's volumes"}, "values": {"electron_mass_mₑ": 6.4, "electron_masses_by_direction_mₑ": {"in the ab plane": 5.3, "along c": 11}, "electron_density_of_states_mass_mₑ": 6.6, "effective_density_of_conduction_states_at_300_K_per_cm3": 4.2e+20, "distance_to_the_next_conduction_band_of_its_spin_eV": 0.14, "hole_mass_mₑ": 9.0, "hole_masses_by_direction_mₑ": {"in the ab plane": 7.5, "along c": 15}, "hole_density_of_states_mass_mₑ": 8.9, "effective_density_of_valence_states_at_300_K_per_cm3": 6.7e+20, "distance_to_the_next_valence_band_of_its_spin_eV": 0.6}, "ground_state": {"method": "r²SCAN+rVV10", "program": "dft", "energy_above_hull_meV_per_atom": 14, "magnetic_order": "antiferromagnetic"}, "notes_on_the_results": {"notes": ["The gap of these bands, 0.57 eV, is well under HSE06's, 1.14, so their edges may be other states than the real ones, or have other shapes.", "The magnetic cell is twice as large as the crystal's primitive cell. That folds the bands, so the next band can be the same one, brought from another wavevector.", "The remaining notes are on the crystal's structure and ground state.", "Two compounds that might be among its lowest competing phases, Nb₆At₁₁ (structure by analogy, space group Pccn, with 68 atoms in its primitive cell) and Nb₁₂At₂₁Br (structure by analogy, space group Pcc2, with 68 atoms in its primitive cell), went uncalculated, so the energy above the hull may be too low.", "Where a spin is spread over several atoms, as here, the gap in r²SCAN+rVV10 was typically about half of HSE06's in our tests."], "on_the_method": {"known_error": "We have no test on magnets or on bands as narrow as its electrons' and holes', whose masses depend strongly on the functional, and whose real carriers often hop as small polarons."}}, "run_times": {"this_property": ["r²SCAN+rVV10 single point with band energies, 4 runs (22 atoms, 72 k-points, spin-polarised): from 93 s (bands at 17 k-points) to 12 min (bands at 320 k-points) on 16 vCPUs (Intel Xeon), summing to 26 min.", "BoltzTraP2, band interpolation and Boltzmann transport (22 atoms, 8 bands, 74 irreducible k-points): 3 s on 4 vCPUs (AMD EPYC).", "Together these used 7.1 vCPU-hours."]}}